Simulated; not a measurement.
{"formula": "SbAt3Br2Cl6", "space_group": "P-1", "property": "Bader charges", "method": {"name": "r²SCAN+rVV10, with Bader's analysis of the density", "program": "our DFT code", "known_error": "In our tests on over 100 crystals, our DFT code's and VASP's mean charges of an element differed by 0.01 e in the median, and by about 0.3 e at most, in perchlorates, where our DFT code's match a calculation with all the electrons."}, "notes": ["Sites are numbered by element in the order of the structure's list, and are given only where an element's atoms differ by 0.05 e or more.", "A Bader charge is not an oxidation state: in a salt it's usually smaller, and in an alloy it also counts how the atoms share the space.", "Our own script averages the atoms' charges, and gives any maximum of the density on a bond between two like atoms of a non-metal or metalloid to those atoms.", "The values leave out spin–orbit coupling.", "The remaining notes are on the crystal's structure and ground state.", "Nearly all the compounds of At from which the hull is built are copies of like elements' compounds, so a missing competing phase is likelier than usual.", "Spin–orbit coupling, left out unless a result names it, is strong in At. In our r²SCAN tests it raised four astatides' formation energies by 0.2 eV per At atom, lowered KAtF₄'s by as much, and narrowed the astatides' gaps by up to 0.9 eV.", "With spin–orbit coupling a gap in r²SCAN+rVV10 is usually too narrow, so it needn't be nearer the real one than the gap without."], "caution": "The crystal's structure or ground state is in some doubt; see the notes after the results.", "values": {"mean_charges_e": {"Sb": 2.33, "At": 0.45, "Br": -0.29, "Cl": -0.51}, "charges_of_unlike_sites_e": {"At1": 0.15, "At2": 0.6}, "mean_basin_volumes_Å3": {"Sb": 12.4, "At": 41.5, "Br": 35.6, "Cl": 31.3}}, "structure": {"cell": {"a": 7.308, "b": 7.275, "c": 7.756, "alpha": 86.83, "beta": 97.64, "gamma": 96.66}, "sites": [["Sb", "1a", 0, 0, 0], ["At", "1g", 0, 0.5, 0.5], ["At", "2i", 0.3368, 0.7333, 0.6867], ["Br", "2i", 0.4848, 0.2472, 0.5842], ["Cl", "2i", 0.1021, 0.0272, 0.2997], ["Cl", "2i", 0.1603, 0.7201, 1.0022], ["Cl", "2i", 0.274, 0.1906, 0.9364]], "relaxed_in": "r²SCAN+rVV10", "starting_structure": "a guess, made by putting other elements into another crystal's structure, with its cell estimated from like compounds, by learned potentials and a fit to DFT's volumes"}, "ground_state": {"method": "r²SCAN+rVV10", "program": "our DFT code", "energy_above_hull_meV_per_atom": 12, "magnetic_order": "none"}, "notes_on_the_results": {"notes": ["The basins leave out 2% of the cell, where the density is under 0.001 electrons per bohr³.", "The remaining notes are on the crystal's structure and ground state.", "At its size, the gap in r²SCAN+rVV10 is typically 20 to 40% too narrow, by our tests, and can be under half the real one."]}, "run_times": {"this_property": ["Our DFT code, r²SCAN+rVV10 single point with Bader charges (12 atoms, 108 k-points): 11 s on 16 vCPUs (AMD EPYC)."]}}